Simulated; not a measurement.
{"series": "Pairs of Zr on a site of La with a defect on a site of La in hexagonal La2O3, at the charge -1", "what_changes": "the partner", "about": "These values are gathered from the members' own records, and the series may have further members that aren't given here. A pair of members is compared in the methods that have both. The methods disagree on it if two put it in opposite orders, each by more than any stated margin, and it's otherwise too close to tell if one is within that margin. Signs are counted likewise. A percentage is null where the mean size is within the margin. Agreement between methods doesn't show that they're right.", "quantities": [{"quantity": "the relaxation volume with the Fermi level tied to the valence band's edge, in Å³", "methods_and_checks": ["Plane-wave PAW DFT, from supercells' stresses, with each method on its own lattice. Against measurements, and as a share of their mean size, HSE06 missed the volumes of 12 dopants in Si, Ge, GaAs and diamond by 20% on average, the pressure shifts of 16 levels in Si, Ge, GaAs and InP by 19%, and the traceless dipoles of 6 defects in Si and diamond by 26%, with every clear sign right. Most of those levels' shifts are largely the band's own. No other host was checked, and so no oxide or nitride."], "members": [{"member": "Al on a site of La", "HSE06": -5.2, "DD-r²SCAN": -7.6, "r²SCAN": -7.9}, {"member": "Hf on a site of La", "HSE06": -6.9, "DD-r²SCAN": -9.0, "r²SCAN": -9.3}, {"member": "Y on a site of La", "HSE06": -5.0, "DD-r²SCAN": -6.8, "r²SCAN": -7.3}], "agreement": {"margin": 0.7, "all methods": {"on_each_member's_sign": {"agree": 3, "disagree": 0}, "on_each_pair's_order": {"agree": 2, "disagree": 0, "too_close_to_tell": 1}}, "DD-r²SCAN against HSE06": {"on_each_member's_sign": {"agree": 3, "disagree": 0}, "on_each_pair's_order": {"agree": 2, "disagree": 0, "too_close_to_tell": 1}, "mean_difference": -2.1, "mean_absolute_difference_as_percent_of_the_mean_size": 36.8, "mean_absolute_difference_in_changes_between_members_as_percent_of_their_mean_size": 31.6}, "r²SCAN against HSE06": {"on_each_member's_sign": {"agree": 3, "disagree": 0}, "on_each_pair's_order": {"agree": 2, "disagree": 0, "too_close_to_tell": 1}, "mean_difference": -2.47, "mean_absolute_difference_as_percent_of_the_mean_size": 43.3, "mean_absolute_difference_in_changes_between_members_as_percent_of_their_mean_size": 21.1}}}]}